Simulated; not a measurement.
{"series": "Li at the Σ5 (310)[001] symmetric tilt boundary of fcc metals", "what_changes": "the host", "about": "These values are gathered from the members' own records, and the series may have further members that aren't given here. A pair of members is compared in the methods that have both. The methods disagree on it if two put it in opposite orders, each by more than any stated margin, and it's otherwise too close to tell if one is within that margin. Signs are counted likewise. A percentage is null where the mean size is within the margin. Agreement between methods doesn't show that they're right.", "quantities": [{"quantity": "segregation energy, in eV: the guest's lowest form at the boundary less its lowest in the bulk, so negative where it's bound", "methods_and_checks": [{"for": ["Ni"], "about": "In our tests on 14 cases in metals, twice the area moved the lowest segregation energy by 0.04 eV on average (6% of the mean size, and at most 0.20 eV), and the change in the work of separation by 0.05 eV on average (5% of the mean size, and at most 0.39 eV). Harder searches on other potentials found a form over 0.05 eV lower, in the bulk or at the boundary, in none of 40 random cases, and on the faces in 1 of 40. This sort missed its lab check, of segregation energies in metals. Differences between guests' enthalpies in one metal were off by 0.43 eV, or 139% of their measured size. The median of three of our higher-energy boundaries stood for a polycrystal. Ours is the lowest site's energy at 0 K, while a measurement is made hot, and averages over many sites."}, {"for": ["Cu"], "about": "r²SCAN relaxations, from a learned potential's search, with the other methods as single points on those structures, scaled to their own lattices. They're at 0 K, with one guest in a small periodic cell. In our tests on 14 cases in metals, twice the area moved the lowest segregation energy by 0.04 eV on average (6% of the mean size, and at most 0.20 eV), and the change in the work of separation by 0.05 eV on average (5% of the mean size, and at most 0.39 eV). Harder searches on other potentials found a form over 0.05 eV lower, in the bulk or at the boundary, in none of 40 random cases, and on the faces in 1 of 40. This sort missed its lab check, of segregation energies in metals. Differences between guests' enthalpies in one metal were off by 0.43 eV, or 139% of their measured size. The median of three of our higher-energy boundaries stood for a polycrystal. Ours is the lowest site's energy at 0 K, while a measurement is made hot, and averages over many sites."}], "members": [{"member": "Ni"}, {"member": "Cu", "r²SCAN": -0.47, "PBEsol": -0.44, "RPBE": -0.4}]}, {"quantity": "change in the ideal work of separation, in eV for each guest, when the boundary is parted into two free faces, with the guest in its lowest form on or just under either face", "methods_and_checks": [{"for": ["Ni"], "about": "In our tests on 14 cases in metals, twice the area moved the lowest segregation energy by 0.04 eV on average (6% of the mean size, and at most 0.20 eV), and the change in the work of separation by 0.05 eV on average (5% of the mean size, and at most 0.39 eV). Harder searches on other potentials found a form over 0.05 eV lower, in the bulk or at the boundary, in none of 40 random cases, and on the faces in 1 of 40. This sort passed its lab check, of the sign of a guest's effect on cohesion in metals. Most of those measurements are loose, and the size of the change is unchecked."}, {"for": ["Cu"], "about": "r²SCAN relaxations, from a learned potential's search, with the other methods as single points on those structures, scaled to their own lattices. They're at 0 K, with one guest in a small periodic cell. In our tests on 14 cases in metals, twice the area moved the lowest segregation energy by 0.04 eV on average (6% of the mean size, and at most 0.20 eV), and the change in the work of separation by 0.05 eV on average (5% of the mean size, and at most 0.39 eV). Harder searches on other potentials found a form over 0.05 eV lower, in the bulk or at the boundary, in none of 40 random cases, and on the faces in 1 of 40. This sort passed its lab check, of the sign of a guest's effect on cohesion in metals. Most of those measurements are loose, and the size of the change is unchecked."}], "members": [{"member": "Ni"}, {"member": "Cu", "r²SCAN": -0.6, "PBEsol": -0.65, "RPBE": -0.31}]}]}